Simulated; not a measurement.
{"film": "amorphous In–Ga oxide (In:Ga = 1:2)", "defect": "one H in an oxygen vacancy", "series": "Single H atoms in oxygen vacancies in amorphous In–Ga oxide (In:Ga = 1:2), from site to site", "method": "Plane-wave PAW DFT in our DFT code, at the one k-point (¼, ¼, ¼) and at the film's own fixed lattice. r²SCAN found the structures, with the middle of a smooth cutoff at 330 eV in the searches and then at 540 eV. HSE06, DD-PBE0 and HISS are single points at those structures, at 510 eV. DD-PBE0 has 1/ε∞ = 0.284 of exact exchange, by the film's calculated ε∞, and HISS is a double range-separated hybrid. An even number of electrons was relaxed without spin, and then tested for a lower magnetic state in r²SCAN, but in the hybrids only at saddles with a narrow gap. \"HSE06, relaxed\" is no single point, but has each structure converged again in HSE06. At each charge DFT relaxed starting structures about the site, and for a full shell that stayed there a learned potential proposed more. The lowest form at the site was taken, which needn't be the lowest in the cell. Where hops were searched, it then settled, step by step, into any lower minimum that it reaches with its electrons kept, either over less than 0.2 eV or, if that minimum is no hop away, by a way no higher than its lowest hop. Values are for the settled form unless they say otherwise. Only forms with the H on metal were searched, and a hydroxyl beside trapped electrons may lie lower. Further electrons count as the defect's if a metal within 4.2 Å of the H has a good share of them, so their trap may be a new bond beside it. Some starts at −1 moved metals or an O by 1 to 3 Å to make room for one, and how fast such a form arises is unknown. The learned potential followed up only the first round of those starts, and only where that gave a new or lower form. A hop moves an O or H by over 1.5 Å to another site, or changes what an H is bonded to. It keeps any trapped electrons at every minimum and saddle on its way, and in r²SCAN has a barrier back of at least 0.15 eV. Its barrier is r²SCAN's highest saddle over the start, with no zero-point energy or correction for images. Where it has several, those within 0.1 eV of that one were tested too, and some lower ones, as where its prefactor is large. Its rate adds the waiting time over any of them that lengthens the wait by a quarter or more in some method. An untested one may still be the slowest. A rate is along that one way, and counts no time in any minimum but the start. A hop's end may fall further. A single hop may be undone, so these aren't the activation energies of diffusion. Climbing-image nudged elastic bands (NEBs) ran towards the likeliest neighbouring minima. A saddle was sought at each hump, and any that converged was relaxed down both sides, until saddles, or NEBs with no hump, joined the two ends, or a few rounds had run. The lowest hops found are given, with each sort of end in turn. Rates are from harmonic transition-state theory with quantum modes and no thermal expansion, times Skodje and Truhlar's tunnelling factor for a parabolic barrier. A prefactor is one saddle's rate divided by exp(−barrier/kT), so it includes the zero-point energy, which the barrier leaves out. Every method's rate has r²SCAN's prefactor, in which any other mode within 15 cm⁻¹ of zero counts as 15. The modes are the whole cell's, at the lower cutoff. Structures and charges are r²SCAN's. In, Ga and Zn count as bonded to O within 2.65, 2.35 and 2.5 Å, and to H within 2.45, 2.2 and 2.25. A bond to O is broken or made if it passes that by 0.15 Å on both sides. Coordinates are in Å from the O, the vacant site, the H or the middle of two H.", "film's_making": "The film is modelled by 8 cubic, periodic and stoichiometric cells of 180 atoms, with no surface and no hydrogen of their own. A learned potential cooled each from a melt, at 10 K/ps from 1,900 to 700 K, at no pressure. r²SCAN relaxed the cells to zero pressure, though a cube keeps a shear stress of about 1 GPa, and aged them: it put a vacancy (neutral, and +2) or a proton at each O, or a hydride beside each metal atom, relaxed, undid that and relaxed again, and kept any form that was over 0.04 eV lower with no O–O or metal–metal bond. A wider search can still find lower ones. A sputtered or ALD film isn't made so, and its structure may differ.", "known_errors": "At 34 sites r²SCAN's search was repeated with twice the effort and another seed. Of their 50 lowest barriers, 37 stayed within 0.05 eV. The rest moved by a median of 24%, and three several-fold, mostly as the defect began in another form. At the full cutoff and with opposite finite differences, 12 hops' r²SCAN prefactors moved by 0.08 of a decade (root mean square; 20%), but the harmonic approximation itself wasn't tested. Converged again in cells eight times as large, in r²SCAN at the lower cutoff, 61 barriers moved by 0.10 eV (root mean square; 12% of their mean), and most where the defect rearranges the film widely. Nine more had saddles whose filled level lay over r²SCAN's conduction edge or within 0.3 eV of it, and at least four of those ionised. Even with their electrons kept at the defect, the nine fell by 25% on average (17% in HSE06 at those structures), and two by over 75%. At the same structures, 31 r²SCAN barriers differed in VASP by 0.05 eV (root mean square; 6%). Against the RPA at the same structures, 36 barriers of defects with H were on average 12% lower in r²SCAN, and 7 to 8% in HSE06 and DD-PBE0, while HISS's scattered by 12%. For 24 of bare vacancies, the root mean square difference was 5% in HSE06 and DD-PBE0, 10% in r²SCAN and 14% in HISS.", "lab_check": "We found no measured barrier or rate that is known to be this defect's, so these values are unchecked. Models of films' anneals and transistors' drift that were built on like calculations have missed their tests against measurements.", "cell": {"atoms": "In24 Ga48 O108", "side_Å": 13.11, "film's_density_g/cm³": 5.82}, "site": "cell 7, site 89 (Ga3), an O that was chosen at random, apart from its cell's others", "charges": [{"charge": "+1", "start": {"vacant_O_site_in_the_perfect_film": {"its_metals_(and_how_many_O_each_has)": "Ga at 1.82 Å (4 O), Ga at 1.85 Å (5 O), Ga at 1.95 Å (5 O)", "Bader_charge_e": -1.33, "electron's_potential_energy_over_the_mean_at_O_eV": 0.04}, "hydrogen_is": "H on metal", "hydrogen": [{"nearest_O_Å": 2.278, "its_metals": "Ga at 1.63 Å (4 O), Ga at 1.74 Å (4 O)", "Bader_charge_e": -0.48}]}, "search": "104 relaxations at neighbouring places, 47 NEBs and 53 saddles", "hops": [{"hop": "from H on metal to a hydroxyl", "saddles_on_the_way": 1, "H_moves_Å": [2.11], "film's_change": {"furthest_move": "O by 0.70 Å", "move_over_0.5_Å": "2 O", "bonds_broken": "1 In–O", "bonds_made": "2 In–O"}, "saddle": {"its_unstable_mode_moves_most": "H", "hydrogen": [{"nearest_O_Å": 1.487, "its_metals": "Ga at 1.75 Å (3 O), Ga at 1.90 Å (4 O)", "Bader_charge_e": -0.13}], "atoms_within_3.5_Å_of_the_moving_H_xyz": "H 0.00 0.00 0.00; O -0.08 -0.66 1.33; Ga 1.21 0.79 -0.99; Ga -1.08 -0.36 -1.52; O -2.34 0.39 -0.19; O -0.88 -2.15 -1.01; O 1.87 1.61 0.65; In 0.59 0.80 2.58; O 2.27 -0.74 -1.49; In 0.21 -2.63 0.97; Ga -1.92 2.13 0.30; O -0.77 2.37 1.66; O 0.28 -0.09 -3.04; O 1.46 2.23 -2.05", "imaginary_wavenumber_cm⁻¹": 1011}, "end": {"hydrogen_is": "a hydroxyl", "hydrogen": [{"nearest_O_Å": 0.983, "next_O_Å": 1.77, "between_those_O_Å": 2.75, "nearest_O's_metals": "In at 2.12 Å (6 O), In at 2.13 Å (5 O)", "Bader_charge_e": 0.61}], "trapped_electrons": {"of_the_highest_filled_level": "Ga with 3 O has 19% (and gains 0.62 e), Ga with 3 O has 18% (and gains 0.62 e)", "closest_of_those_metals": "Ga–Ga at 2.38 Å, against 3.13 in the perfect film"}}, "end_over_the_start_eV": {"r²SCAN": -0.23, "HSE06": -0.36, "DD-PBE0": -0.36, "HISS": -0.4, "HSE06, relaxed": -0.36}, "barrier_eV": {"r²SCAN": 0.93, "HSE06": 0.97, "DD-PBE0": 1.02, "HISS": 1.13}, "barrier's_range_across_methods": {"eV": 0.2, "percent_of_their_mean": 19}, "zero-point_change_eV": -0.1, "rates": {"100 °C": {"prefactor_THz": 3500.0, "log10_of_the_rate_per_second": {"r²SCAN": 2.9, "HSE06": 2.4, "DD-PBE0": 1.8, "HISS": 0.3}, "range_in_decades": 2.7, "H's_rate_over_D's": 3.0}, "250 °C": {"prefactor_THz": 1400.0, "log10_of_the_rate_per_second": {"r²SCAN": 6.1, "HSE06": 5.8, "DD-PBE0": 5.3, "HISS": 4.2}, "range_in_decades": 1.9, "H's_rate_over_D's": 2.0}, "400 °C": {"prefactor_THz": 950.0, "log10_of_the_rate_per_second": {"r²SCAN": 8.0, "HSE06": 7.7, "DD-PBE0": 7.4, "HISS": 6.5}, "range_in_decades": 1.5, "H's_rate_over_D's": 1.8}}, "notes": ["At the saddle, relaxing in HSE06 led to another structure, with a move of 0.6 Å, so that has no value."]}, {"hop": "from H on metal to a hydroxyl", "saddles_on_the_way": 3, "H_moves_Å": [2.6], "film's_change": {"furthest_move": "In by 1.13 Å", "move_over_0.5_Å": "5 In, 6 O and 1 Ga", "bonds_broken": "5 In–O and 3 Ga–O", "bonds_made": "6 In–O and 4 Ga–O"}, "saddle": {"its_unstable_mode_moves_most": "H", "hydrogen": [{"nearest_O_Å": 1.462, "its_metals": "Ga at 1.71 Å (3 O), Ga at 1.83 Å (3 O)", "Bader_charge_e": -0.14}], "atoms_within_3.5_Å_of_the_moving_H_xyz": "H 0.00 0.00 0.00; O 0.51 -0.32 -1.33; Ga -1.39 -0.59 0.79; Ga 1.43 0.50 1.03; O 1.64 1.87 -0.13; O 2.18 -1.17 0.62; O -2.54 -0.17 -0.72; O -1.03 -2.38 1.02; Ga 1.57 -2.00 -1.24; In 1.21 1.65 -2.21; In -0.95 -0.90 -2.80; O -2.60 0.01 2.10; O -2.18 2.49 0.71", "imaginary_wavenumber_cm⁻¹": 1115}, "end": {"hydrogen_is": "a hydroxyl", "hydrogen": [{"nearest_O_Å": 0.968, "next_O_Å": 2.05, "between_those_O_Å": 2.85, "nearest_O's_metals": "In at 2.13 Å (5 O), In at 2.20 Å (5 O)", "Bader_charge_e": 0.57}], "trapped_electrons": {"of_the_highest_filled_level": "Ga with 3 O has 17% (and gains 0.62 e), Ga with 3 O has 17% (and gains 0.64 e)", "closest_of_those_metals": "Ga–Ga at 2.49 Å, against 3.13 in the perfect film"}}, "end_over_the_start_eV": {"r²SCAN": 0.36, "HSE06": 0.41, "DD-PBE0": 0.46, "HISS": 0.68, "HSE06, relaxed": 0.39}, "barrier_eV": {"r²SCAN": 1.53, "HSE06": 1.68, "DD-PBE0": 1.74, "HISS": 1.97, "HSE06, relaxed": 1.68}, "barrier's_range_across_methods": {"eV": 0.44, "percent_of_their_mean": 25}, "zero-point_change_eV": -0.12, "rates": {"100 °C": {"prefactor_THz": 3000.0, "log10_of_the_rate_per_second": {"r²SCAN": -5.3, "HSE06": -7.3, "DD-PBE0": -8.0, "HISS": -11.1, "HSE06, relaxed": -7.2}, "range_in_decades": 5.9, "H's_rate_over_D's": 3.2}, "250 °C": {"prefactor_THz": 1000.0, "log10_of_the_rate_per_second": {"r²SCAN": 0.2, "HSE06": -1.2, "DD-PBE0": -1.7, "HISS": -4.0, "HSE06, relaxed": -1.2}, "range_in_decades": 4.2, "H's_rate_over_D's": 2.1}, "400 °C": {"prefactor_THz": 670.0, "log10_of_the_rate_per_second": {"r²SCAN": 3.3, "HSE06": 2.2, "DD-PBE0": 1.8, "HISS": 0.1, "HSE06, relaxed": 2.3}, "range_in_decades": 3.3, "H's_rate_over_D's": 1.8}}}, {"hop": "H moves among the metals", "saddles_on_the_way": 2, "H_moves_Å": [3.4], "film's_change": {"furthest_move": "In by 1.14 Å", "move_over_0.5_Å": "3 In and 5 O", "bonds_broken": "4 In–O and 1 Ga–O", "bonds_made": "5 In–O and 3 Ga–O"}, "saddle": {"its_unstable_mode_moves_most": "H", "hydrogen": [{"nearest_O_Å": 2.226, "its_metals": "Ga at 1.75 Å (4 O), Ga at 1.81 Å (4 O)", "Bader_charge_e": -0.44}], "atoms_within_3.5_Å_of_the_moving_H_xyz": "H 0.00 0.00 0.00; Ga 0.02 -1.70 0.41; Ga -1.70 0.48 -0.37; O -1.08 1.67 0.99; O -1.29 -1.67 -0.94; O 1.53 -1.69 -0.89; O -0.95 -1.10 2.04; O 2.50 0.73 0.09; Ga -0.74 0.70 2.53; In 2.35 0.37 -1.98; O -1.96 1.66 -1.82; O 1.01 1.93 -2.28; O -3.31 0.01 0.36; In 0.16 -2.17 -2.60; Ga -0.62 1.43 -3.04; Ga 3.20 -0.62 1.04", "imaginary_wavenumber_cm⁻¹": 166}, "end": {"hydrogen_is": "H on metal", "hydrogen": [{"nearest_O_Å": 2.275, "its_metals": "Ga at 1.54 Å (3 O)", "Bader_charge_e": -0.4}]}, "end_over_the_start_eV": {"r²SCAN": 1.38, "HSE06": 1.37, "DD-PBE0": 1.39, "HISS": 1.47, "HSE06, relaxed": 1.37}, "barrier_eV": {"r²SCAN": 2.15, "HSE06": 2.15, "DD-PBE0": 2.19, "HISS": 2.37, "HSE06, relaxed": 2.14}, "barrier's_range_across_methods": {"eV": 0.23, "percent_of_their_mean": 11}, "zero-point_change_eV": -0.05, "rates": {"100 °C": {"prefactor_THz": 82.0, "log10_of_the_rate_per_second": {"r²SCAN": -15.1, "HSE06": -15.2, "DD-PBE0": -15.7, "HISS": -18.2, "HSE06, relaxed": -15.0}, "range_in_decades": 3.2, "H's_rate_over_D's": 1.3}, "250 °C": {"prefactor_THz": 65.0, "log10_of_the_rate_per_second": {"r²SCAN": -6.9, "HSE06": -6.9, "DD-PBE0": -7.3, "HISS": -9.1, "HSE06, relaxed": -6.8}, "range_in_decades": 2.3, "H's_rate_over_D's": 1.2}, "400 °C": {"prefactor_THz": 57.0, "log10_of_the_rate_per_second": {"r²SCAN": -2.3, "HSE06": -2.4, "DD-PBE0": -2.7, "HISS": -4.0, "HSE06, relaxed": -2.3}, "range_in_decades": 1.8, "H's_rate_over_D's": 1.2}}}]}], "note_on_the_runs": "A run of rough relaxations has up to four, with the time of all and the steps of the longest.", "run_times": ["rough r²SCAN relaxations of a search, in our DFT code, 45 runs (180 atoms): 535 to 3,685 s each on 4 vCPUs (AMD EPYC, Intel Xeon).", "rough r²SCAN bands, with their saddles and descents, in our DFT code, 30 runs (180 atoms): 567 to 4,044 s each on 4 vCPUs (AMD EPYC, Intel Xeon).", "rough r²SCAN bands, with their saddles and descents, in our DFT code, 17 runs (180 atoms): 19 to 89 s each on one H100.", "r²SCAN saddle search and single point, in our DFT code, 3 runs (180 atoms): 285 to 578 s each on 8 vCPUs (AMD EPYC, Intel Xeon).", "single points in HSE06, DD-PBE0, HISS, with the search for lower states, in our DFT code, 3 runs (180 atoms): 1,499 to 3,148 s each on 16 vCPUs (Intel Xeon 6975P-C, Intel Xeon Platinum 8259CL, Intel Xeon Platinum 8488C).", "HSE06 saddle search and single point, in our DFT code, 3 runs (180 atoms): 1,150 to 2,862 s each on 16 vCPUs (Intel Xeon 6975P-C, Intel Xeon Platinum 8488C).", "r²SCAN relaxation and single point, in our DFT code, 3 runs (180 atoms): 411 to 466 s each on 8 vCPUs (AMD EPYC 9755, Intel Xeon).", "single points in HSE06, DD-PBE0, HISS, with the search for lower states, in our DFT code, 3 runs (180 atoms): 41 to 56 s each on one H100.", "HSE06 relaxation and single point, in our DFT code, 3 runs (180 atoms): 22 to 26 s each on one H100.", "the whole cell's rough r²SCAN force constants, by finite differences, in our DFT code, 4 runs (180 atoms): 4,213 to 8,393 s each on 16 vCPUs (AMD EPYC, AMD EPYC 9755, AMD EPYC 9R45)."]}